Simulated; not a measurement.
{"material": "Fm-3m ThP(100) on Pnma PbCl₂(100)", "family": "metals on semiconductors and insulators", "design": {"substrate": "PbCl2", "film": "ThP", "fit": 1}, "method": "One abrupt interface between two stoichiometric slabs in vacuum, at 0 K, with the film strained to the substrate. Indices are on the axes of each space group's standard setting. Each crystal was relaxed beforehand in r²SCAN+rVV10 in VASP. The learned potential PET-MAD ranked its faces and endings, and with D3 chose the arrangement, and but for magnetic metals and some other magnets set the film's thinning and inner displacements and each slab's far face, which DFT holds as they are. r²SCAN+rVV10 in our DFT code (PAW, 480 eV, dipole correction) relaxed up to 6 Å on each side of the interface, and the same atoms of each slab alone, for up to three pairs of endings. The values are those of the pair with the highest work of separation less the cost of its two cuts, which is the potential's less what the bare slabs gain in DFT. Band edges are those of the unstrained bulk crystals in HSE06, plus any spin–orbit shift, lined up by the atoms' potentials in each slab's middle, and followed to the interface along any field there. The spin–orbit shifts of PbCl₂ are HSE06's own, on that build. They're how far the whole zone's edges move, against the mean potential, when the coupling is turned on.", "check_against_measurements": {"summary": "The barriers were compared with published measurements on 249 pairs, whatever face was measured and with a pair's two barriers related by its measured gap, and were 0.45 eV off for electrons and 0.53 for holes (root mean square), with the largest misses on wide gaps. Their differences between two substrates under one metal beat predicting none, though for electrons only narrowly without the gaps of over 5 eV, but those between two metals on one substrate didn't: they were 0.44 eV off against 0.38, though 70% of those measured at 0.2 eV or more had the right sign. The works were compared with those of 62 pairs, mostly from liquid drops on ceramics or glass and then raised by 28% (the median by which the solid metals' calculated surface energies exceed their liquids' measured surface tensions), and were 0.76 J/m² too high on average, most of all on nitrides, SiC and diamond, and their differences were worse than predicting none (1.04 against 0.54 J/m²). The dipole is unchecked. Where two metals' barriers were calculated to differ by 0.65 eV or more, the measured difference was typically a third of that, so a ranking of metals is the calculation's, and may not hold in real contacts. The 25 electron barriers that were calculated at 0.6 eV or less, with 1.5 eV or more for holes, were 0.5 eV too low on average. About a fifth of the library was added after this comparison: most of its magnets, ordered alloys and semimetals, every crystal of over 24 atoms, and those with Pr, Nd or a noble gas. Eleven electron barriers with those metals, seven of them Cr's, were then 0.77 eV off, or 0.43 without Cr on BN, which was 2.2 eV too low. Three more were stopped unfinished.", "properties": {"electron barrier": {"bar": "missed, with an error in a change of substrate of 0.63 eV, against a bar of 0.40 and 1.31 for predicting no change", "least_change_taken_as_resolved": "0.65 eV"}, "hole barrier": {"bar": "missed, with an error in a change of substrate of 0.80 eV, against a bar of 0.40 and 1.71 for predicting no change", "least_change_taken_as_resolved": "0.8 eV"}}, "failed": {"a barrier's change between two metals on one substrate": "an error of 0.44 eV, against a bar of 0.40 and 0.38 for predicting no change", "work of separation": "an error in a change of 1.04 J/m², against a bar of 0.45 and 0.54 for predicting no change"}}, "known_limit": "Against measurements of liquid metals on crystals with a gap, this method's works of separation did worse than predicting no change. They are those of ideal, clean faces, and can be many times the measured ones, above all on diamond, SiC and nitrides.", "warnings": ["Nothing tests how far the two crystals would react in time, or whether this interface could be grown. Other faces, endings or oxygen contents can give very different values."], "caution": "Some of these results are doubtful; see the notes after them.", "substrate": {"formula": "PbCl2", "space_group": "Pnma", "lattice_lengths_A": [7.567, 4.524, 9.055], "face": "(100)", "cells_in_the_ending": 1, "outer_planes_before_relaxing": "Cl, Cl at 1.2 Å, Pb₂ at 2.1 Å, Cl at 2.9 Å", "on_the_relaxed_bare_face": "each element's outermost atom lies at a depth of 0.0 Å for Cl and 1.6 Å for Pb", "hse06_gap_eV": 4.14, "r2scan_rvv10_gap_without_spin_orbit_coupling_eV": 4.26, "spin_orbit_coupling_included": true, "bare_ionisation_energy_eV": 8.34, "bare_electron_affinity_eV": 4.2}, "film": {"formula": "ThP", "space_group": "Fm-3m", "lattice_lengths_A": [5.854, 5.854, 5.854], "face": "(100)", "cells_in_the_ending": 1, "outer_planes_before_relaxing": "ThP, ThP at 2.9 Å", "on_the_relaxed_bare_face": "each element's outermost atom lies at a depth of 0.0 Å for P and 0.2 Å for Th", "note": "The lattice lengths are the unstrained crystal's, and the bare levels the strained film's.", "bare_work_function_eV": 2.88}, "fit": "5 cells of ThP(100) on 2 of PbCl₂(100), with [031] along [010], in 81.9 Å² and 100 atoms; the film is strained by −2.2% and −2.3% in the plane and +0.6% along its normal", "values": {"electron_barrier_eV": 0.51, "hole_barrier_eV": 3.63, "work_of_separation_J_per_m2": 0.93, "shortest_distance_across_A": 2.77, "interface_dipole_eV": -1.82}, "standard_errors": {}, "definitions": {"electron_barrier_eV": "The substrate's conduction edge less the Fermi level.", "hole_barrier_eV": "The Fermi level less the substrate's valence edge.", "work_of_separation_J_per_m2": "The energy to part the interface into two relaxed slabs, with the film still strained.", "shortest_distance_across_A": "The shortest distance between an atom of the substrate and one of the film.", "interface_dipole_eV": "How far joining raises the film's levels against the substrate's, from where a common vacuum level puts them."}, "search": ["the learned potential PET-MAD, with D3's dispersion, relaxed 32 placings of 2 pairs of endings, and has a work of separation of 0.97 J/m² for this one", "PbCl₂ ends, before relaxing and in one cell of its face, in Cl, Cl at 1.2 Å, Pb₂ at 2.1 Å, Cl at 2.9 Å", "ThP ends, before relaxing and in one cell of its face, in ThP, ThP at 2.9 Å"], "other_endings": ["in the same DFT with PbCl₂ ending in Cl, Pb at 0.9 Å, Cl at 2.5 Å, Cl at 2.9 Å (the cut goes through a plane of Pb₂, and leaves it partly filled, with Pb), which ranks 0.43 J/m² behind: electron barrier 1.66 eV, hole barrier 2.48 eV, dipole −2.47 eV and work of separation 0.50 J/m², with a bare ionisation energy of 7.83 eV for PbCl₂ and Th–Cl nearest across (its joined cell's furthest atom, of Cl, moved 2.69 Å; less sure, for a rearranged joined cell and the start of a reaction or of mixing)"], "bonding": "shortest distance across 2.77 Å (P–Pb, the film's atom first); contacts within 1.17 times their covalent radii and 0.7 Å of both atoms' shortest: P–Pb 2.4 per nm² at 2.77–2.86 Å, Th–Cl 6.1 per nm² at 2.86–2.95 Å", "structure": {"cell_A": [[9.048, 0.0, 0.0], [0.0, 9.055, 0.0], [0.0, 0.0, 43.2]], "symbols": "Cl Cl Pb Pb Cl Cl Cl Cl Pb Pb Cl Cl Cl Cl Pb Pb Cl Cl Cl Cl Pb Pb Cl Cl Cl Cl Pb Pb Cl Cl Cl Cl Pb Pb Cl Cl Cl Cl Pb Pb Cl Cl Cl Cl Pb Pb Cl Cl Cl Cl Pb Pb Cl Cl Cl Cl Pb Pb Cl Cl Th P Th P Th P Th P Th P Th P Th P Th P Th P Th P Th P Th P Th P Th P Th P Th P Th P Th P Th P Th P", "substrate_atoms": 60, "positions_from_the_learned_potential_A": [[3.4, 5.97, 6.52], [1.14, 8.73, 7.37], [1.15, 5.9, 8.19], [3.39, 0.97, 8.64], [3.39, 3.81, 9.16], [3.39, 7.61, 10.12], [1.13, 1.46, 10.54], [1.13, 5.22, 11.42], [1.13, 8.18, 12.13], [3.39, 3.65, 12.31], [3.39, 0.68, 13.04], [3.39, 6.0, 13.95], [1.13, 3.06, 14.28], [1.13, 8.38, 15.19], [1.13, 5.4, 15.91], [3.39, 0.88, 16.1], [3.39, 3.85, 16.82], [3.39, 7.59, 17.73], [1.13, 1.47, 18.06], [1.13, 5.21, 18.97], [1.13, 8.18, 19.7], [3.36, 3.48, 19.74], [3.48, 0.56, 20.79], [3.51, 5.96, 21.49], [1.11, 3.01, 21.61], [1.05, 8.17, 22.88], [1.08, 5.5, 23.04], [3.33, 0.06, 24.79], [3.08, 6.2, 25.07], [1.08, 1.72, 25.05], [7.92, 5.97, 6.52], [5.66, 8.73, 7.37], [5.68, 5.9, 8.19], [7.91, 0.97, 8.64], [7.92, 3.81, 9.16], [7.92, 7.61, 10.12], [5.66, 1.46, 10.54], [5.65, 5.22, 11.42], [5.66, 8.18, 12.13], [7.92, 3.65, 12.31], [7.92, 0.68, 13.04], [7.92, 6.0, 13.95], [5.66, 3.06, 14.28], [5.66, 8.38, 15.19], [5.66, 5.4, 15.91], [7.92, 0.88, 16.1], [7.92, 3.85, 16.82], [7.92, 7.59, 17.73], [5.66, 1.47, 18.06], [5.66, 5.21, 18.97], [5.66, 8.18, 19.7], [7.91, 3.45, 19.75], [7.84, 0.58, 20.71], [7.71, 5.99, 21.55], [5.76, 3.04, 21.87], [6.28, 8.06, 24.89], [5.59, 5.3, 23.3], [7.3, 1.75, 24.89], [8.01, 4.7, 24.99], [4.49, 2.94, 25.0], [5.46, 5.61, 36.47], [6.36, 8.33, 36.68], [6.36, 8.34, 33.66], [5.45, 5.62, 33.67], [5.46, 5.62, 30.78], [6.36, 8.34, 30.7], [6.38, 8.28, 27.81], [5.46, 5.6, 27.84], [7.27, 1.99, 36.47], [8.17, 4.71, 36.68], [8.17, 4.71, 33.66], [7.26, 2.0, 33.67], [7.27, 1.99, 30.73], [8.17, 4.71, 30.73], [8.18, 4.74, 27.87], [7.25, 2.0, 27.68], [1.84, 3.8, 36.47], [2.74, 6.52, 36.68], [2.74, 6.52, 33.66], [1.83, 3.81, 33.67], [1.84, 3.81, 30.79], [2.74, 6.53, 30.74], [2.74, 6.5, 27.88], [1.83, 3.82, 27.86], [3.65, 0.18, 36.47], [4.55, 2.9, 36.68], [4.55, 2.9, 33.66], [3.64, 0.19, 33.67], [3.65, 0.19, 30.73], [4.56, 2.9, 30.73], [4.53, 2.93, 27.85], [3.66, 0.18, 27.67], [0.03, 7.42, 36.47], [0.93, 1.09, 36.68], [0.93, 1.09, 33.66], [0.02, 7.43, 33.67], [0.02, 7.44, 30.76], [0.93, 1.09, 30.72], [0.94, 1.1, 27.85], [0.05, 7.44, 27.78]], "relaxed_positions_A": [[3.4, 5.97, 6.52], [1.14, 8.73, 7.37], [1.15, 5.9, 8.19], [3.39, 0.97, 8.64], [3.39, 3.81, 9.16], [3.39, 7.61, 10.12], [1.13, 1.46, 10.54], [1.13, 5.22, 11.42], [1.13, 8.18, 12.13], [3.39, 3.65, 12.31], [3.39, 0.68, 13.04], [3.39, 6.0, 13.95], [1.13, 3.06, 14.28], [1.13, 8.38, 15.19], [1.13, 5.4, 15.91], [3.39, 0.88, 16.1], [3.39, 3.85, 16.82], [3.39, 7.59, 17.73], [1.13, 1.47, 18.06], [1.13, 5.21, 18.97], [1.13, 8.18, 19.7], [3.38, 3.49, 19.84], [3.46, 0.55, 20.77], [3.48, 5.96, 21.48], [1.11, 2.99, 21.61], [0.97, 8.22, 22.98], [1.04, 5.52, 23.06], [3.21, 0.01, 24.82], [3.11, 6.11, 25.02], [1.18, 1.94, 25.03], [7.92, 5.97, 6.52], [5.66, 8.73, 7.37], [5.68, 5.9, 8.19], [7.91, 0.97, 8.64], [7.92, 3.81, 9.16], [7.92, 7.61, 10.12], [5.66, 1.46, 10.54], [5.65, 5.22, 11.42], [5.66, 8.18, 12.13], [7.92, 3.65, 12.31], [7.92, 0.68, 13.04], [7.92, 6.0, 13.95], [5.66, 3.06, 14.28], [5.66, 8.38, 15.19], [5.66, 5.4, 15.91], [7.92, 0.88, 16.1], [7.92, 3.85, 16.82], [7.92, 7.59, 17.73], [5.66, 1.47, 18.06], [5.66, 5.21, 18.97], [5.66, 8.18, 19.7], [7.89, 3.48, 19.84], [7.85, 0.57, 20.7], [7.73, 5.99, 21.5], [5.73, 3.05, 21.77], [6.22, 8.01, 24.83], [5.56, 5.29, 23.41], [7.4, 1.62, 24.89], [7.99, 4.68, 24.93], [4.62, 2.94, 24.93], [5.48, 5.63, 36.46], [6.38, 8.35, 36.67], [6.38, 8.35, 33.65], [5.48, 5.63, 33.66], [5.48, 5.63, 30.76], [6.37, 8.34, 30.69], [6.4, 8.3, 27.76], [5.48, 5.62, 27.81], [7.29, 2.01, 36.46], [8.19, 4.73, 36.67], [8.19, 4.73, 33.65], [7.28, 2.01, 33.66], [7.28, 1.99, 30.67], [8.19, 4.72, 30.72], [8.19, 4.74, 27.83], [7.28, 2.02, 27.63], [1.86, 3.82, 36.46], [2.77, 6.54, 36.67], [2.76, 6.54, 33.65], [1.86, 3.82, 33.66], [1.86, 3.81, 30.78], [2.76, 6.53, 30.72], [2.75, 6.53, 27.83], [1.85, 3.84, 27.87], [3.67, 0.2, 36.46], [4.58, 2.91, 36.67], [4.57, 2.92, 33.65], [3.67, 0.2, 33.66], [3.66, 0.2, 30.67], [4.58, 2.91, 30.72], [4.56, 2.93, 27.81], [3.7, 0.2, 27.63], [0.05, 7.44, 36.46], [0.96, 1.1, 36.67], [0.95, 1.11, 33.65], [0.05, 7.45, 33.66], [0.04, 7.45, 30.7], [0.95, 1.11, 30.7], [0.96, 1.1, 27.79], [0.06, 7.44, 27.69]], "largest_force_eV_per_A": 0.079}, "notes_on_the_results": {"warnings": ["Alone, the slab of PbCl₂ carries a field, by which its bare levels were moved 0.14 eV.", "The joined cell has rearranged, moving an atom of Cl in PbCl₂ by 2.4 Å, and another search could end elsewhere.", "The comparison with measurements had no search of the whole zone, and took every spin–orbit shift from r²SCAN, so it doesn't test how the edges of PbCl₂ are found here."]}, "run_times": ["structure search with the learned potential PET-MAD and D3 (100 atoms): 186 s on 16 vCPUs (AMD EPYC).", "r²SCAN+rVV10 potentials and edges of a bulk crystal in our DFT code (12 atoms): 6 s on 16 vCPUs (AMD EPYC).", "HSE06 band edges of a bulk crystal in our DFT code (12 atoms): 9 s on 16 vCPUs (AMD EPYC).", "r²SCAN+rVV10 relaxation of a slab in our DFT code, 6 runs (40 to 100 atoms): 24 to 630 s each on 16 vCPUs (AMD EPYC).", "r²SCAN+rVV10 single point of a slab in our DFT code, 5 runs (40 to 100 atoms): 33 to 154 s each on 16 vCPUs (AMD EPYC).", "HSE06 band edges of PbCl₂, at listed points and over the zone, in our DFT code (12 atoms): 16 s on 16 vCPUs (AMD EPYC).", "HSE06 band edges of PbCl₂ over the zone, without and with spin–orbit coupling, each started from r²SCAN, in our DFT code (12 atoms): 79 s on 16 vCPUs (Intel Xeon)."]}